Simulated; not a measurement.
{"series": "ZrAl (CrB type) with any excess held in solution", "what_changes": "the composition", "about": "These values are gathered from the members' own records, and the series may have further members that aren't given here. A pair of members is compared in the methods that have both. The methods disagree on it if two put it in opposite orders, each by more than any stated margin, and it's otherwise too close to tell if one is within that margin. Signs are counted likewise. A percentage is null where the mean size is within the margin. Agreement between methods doesn't show that they're right.", "quantities": [{"quantity": "the activation energy for carrying Al through the bulk, in the direction where it's least, in eV", "methods_and_checks": ["Plane-wave DFT, on the structures of each member's meta-GGA, which began from a learned potential's search. PBEsol and RPBE are single points. An activation energy is the slope of the net transport's Arrhenius plot at 300 °C, with dilute defects in equilibrium, and includes their formation. In a compound a tracer's can be lower. This method missed its lab check. The main method differed from the measured values of 12 energies of vacancies' formation and migration by 12% on average; 5 elements' activation energies of self-diffusion by 3% on average; 5 elements' diffusion coefficients at high temperatures by a factor of 6.9 on average (all too low); 7 tracers' activation energies in compounds by 27% on average (5 too high); and 4 tracers' diffusion coefficients in compounds by a factor of 110 on average (all too low). Those are in Al, Co, Cu, Mo, MoSi2, Ni2Si, Ni3Al, NiAl, TiAl and W, and we found no firm value for Ru, Rh or Ir. Only the compounds' tracers were outside our limits. Compounds were taken as exactly stoichiometric, though a slight excess of one element can move their energies by more than these misses."], "members": [{"member": "0.2 at.% more Zr", "note": "For the Al vacancy: The potential's search left paths untried or unsettled that might be lower along b. For the Zr antisite with a vacancy: The potential's search left paths untried or unsettled that might be lower along b.", "r²SCAN": 2.12, "PBEsol": 2.09, "RPBE": 1.91}, {"member": "stoichiometric", "note": "For the Al vacancy: The potential's search left paths untried or unsettled that might be lower along b. For the Zr antisite with a vacancy: The potential's search left paths untried or unsettled that might be lower along b.", "r²SCAN": 3.2, "PBEsol": 2.9, "RPBE": 2.94}, {"member": "0.2 at.% more Al", "note": "For the Al antisite with a vacancy: The potential's search left paths untried or unsettled that might be lower.", "r²SCAN": 2.52, "PBEsol": 2.32, "RPBE": 2.34}], "agreement": {"margin": 0.05, "all methods": {"on_each_member's_sign": {"agree": 3, "disagree": 0}, "on_each_pair's_order": {"agree": 3, "disagree": 0}}, "PBEsol against r²SCAN": {"on_each_member's_sign": {"agree": 3, "disagree": 0}, "on_each_pair's_order": {"agree": 3, "disagree": 0}, "mean_difference": -0.177, "mean_absolute_difference_as_percent_of_the_mean_size": 6.8, "mean_absolute_difference_in_changes_between_members_as_percent_of_their_mean_size": 25.0}, "RPBE against r²SCAN": {"on_each_member's_sign": {"agree": 3, "disagree": 0}, "on_each_pair's_order": {"agree": 3, "disagree": 0}, "mean_difference": -0.217, "mean_absolute_difference_as_percent_of_the_mean_size": 8.3, "mean_absolute_difference_in_changes_between_members_as_percent_of_their_mean_size": 7.4}}}, {"quantity": "the activation energy for carrying Zr through the bulk, in the direction where it's least, in eV", "methods_and_checks": ["Plane-wave DFT, on the structures of each member's meta-GGA, which began from a learned potential's search. PBEsol and RPBE are single points. An activation energy is the slope of the net transport's Arrhenius plot at 300 °C, with dilute defects in equilibrium, and includes their formation. In a compound a tracer's can be lower. This method missed its lab check. The main method differed from the measured values of 12 energies of vacancies' formation and migration by 12% on average; 5 elements' activation energies of self-diffusion by 3% on average; 5 elements' diffusion coefficients at high temperatures by a factor of 6.9 on average (all too low); 7 tracers' activation energies in compounds by 27% on average (5 too high); and 4 tracers' diffusion coefficients in compounds by a factor of 110 on average (all too low). Those are in Al, Co, Cu, Mo, MoSi2, Ni2Si, Ni3Al, NiAl, TiAl and W, and we found no firm value for Ru, Rh or Ir. Only the compounds' tracers were outside our limits. Compounds were taken as exactly stoichiometric, though a slight excess of one element can move their energies by more than these misses."], "members": [{"member": "0.2 at.% more Zr", "note": "For the Al vacancy: The potential's search left paths untried or unsettled that might be lower along b. For the Zr antisite with a vacancy: The potential's search left paths untried or unsettled that might be lower along b.", "r²SCAN": 2.11, "PBEsol": 2.07, "RPBE": 1.88}, {"member": "stoichiometric", "note": "For the Al vacancy: The potential's search left paths untried or unsettled that might be lower along b. For the Zr antisite with a vacancy: The potential's search left paths untried or unsettled that might be lower along b.", "r²SCAN": 4.16, "PBEsol": 3.81, "RPBE": 3.7}, {"member": "0.2 at.% more Al", "note": "For the Al antisite with a vacancy: The potential's search left paths untried or unsettled that might be lower.", "r²SCAN": 3.74, "PBEsol": 3.69, "RPBE": 3.45}], "agreement": {"margin": 0.05, "all methods": {"on_each_member's_sign": {"agree": 3, "disagree": 0}, "on_each_pair's_order": {"agree": 3, "disagree": 0}}, "PBEsol against r²SCAN": {"on_each_member's_sign": {"agree": 3, "disagree": 0}, "on_each_pair's_order": {"agree": 3, "disagree": 0}, "mean_difference": -0.147, "mean_absolute_difference_as_percent_of_the_mean_size": 4.4, "mean_absolute_difference_in_changes_between_members_as_percent_of_their_mean_size": 15.1}, "RPBE against r²SCAN": {"on_each_member's_sign": {"agree": 3, "disagree": 0}, "on_each_pair's_order": {"agree": 3, "disagree": 0}, "mean_difference": -0.327, "mean_absolute_difference_as_percent_of_the_mean_size": 9.8, "mean_absolute_difference_in_changes_between_members_as_percent_of_their_mean_size": 11.2}}}, {"quantity": "the activation energy for carrying whole formula units through the bulk, in the direction where it's least, in eV", "methods_and_checks": ["Plane-wave DFT, on the structures of each member's meta-GGA, which began from a learned potential's search. PBEsol and RPBE are single points. An activation energy is the slope of the net transport's Arrhenius plot at 300 °C, with dilute defects in equilibrium, and includes their formation. In a compound a tracer's can be lower. This method missed its lab check. The main method differed from the measured values of 12 energies of vacancies' formation and migration by 12% on average; 5 elements' activation energies of self-diffusion by 3% on average; 5 elements' diffusion coefficients at high temperatures by a factor of 6.9 on average (all too low); 7 tracers' activation energies in compounds by 27% on average (5 too high); and 4 tracers' diffusion coefficients in compounds by a factor of 110 on average (all too low). Those are in Al, Co, Cu, Mo, MoSi2, Ni2Si, Ni3Al, NiAl, TiAl and W, and we found no firm value for Ru, Rh or Ir. Only the compounds' tracers were outside our limits. Compounds were taken as exactly stoichiometric, though a slight excess of one element can move their energies by more than these misses."], "members": [{"member": "0.2 at.% more Zr", "note": "For the Al vacancy: The potential's search left paths untried or unsettled that might be lower along b. For the Zr antisite with a vacancy: The potential's search left paths untried or unsettled that might be lower along b.", "r²SCAN": 2.6, "PBEsol": 2.55, "RPBE": 2.33}, {"member": "stoichiometric", "note": "For the Al vacancy: The potential's search left paths untried or unsettled that might be lower along b. For the Zr antisite with a vacancy: The potential's search left paths untried or unsettled that might be lower along b.", "r²SCAN": 4.16, "PBEsol": 3.81, "RPBE": 3.7}, {"member": "0.2 at.% more Al", "note": "For the Al antisite with a vacancy: The potential's search left paths untried or unsettled that might be lower.", "r²SCAN": 3.74, "PBEsol": 3.69, "RPBE": 3.45}], "agreement": {"margin": 0.05, "all methods": {"on_each_member's_sign": {"agree": 3, "disagree": 0}, "on_each_pair's_order": {"agree": 3, "disagree": 0}}, "PBEsol against r²SCAN": {"on_each_member's_sign": {"agree": 3, "disagree": 0}, "on_each_pair's_order": {"agree": 3, "disagree": 0}, "mean_difference": -0.15, "mean_absolute_difference_as_percent_of_the_mean_size": 4.3, "mean_absolute_difference_in_changes_between_members_as_percent_of_their_mean_size": 19.2}, "RPBE against r²SCAN": {"on_each_member's_sign": {"agree": 3, "disagree": 0}, "on_each_pair's_order": {"agree": 3, "disagree": 0}, "mean_difference": -0.34, "mean_absolute_difference_as_percent_of_the_mean_size": 9.7, "mean_absolute_difference_in_changes_between_members_as_percent_of_their_mean_size": 12.2}}}]}